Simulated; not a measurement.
{"subject": "A substitution in water: the Ge–O bond of Ge(GeH₃)₃–OH, attacked in water by OH⁻, with 3 further water molecules", "context": "The cluster is a free molecule that stands for one site of germanium, with no lattice to hold it. The etchant is met in TMAH, KOH and ammonia baths. Clusters and etchants are crossed systematically, so this needn't be a workable etch, and one step's rate isn't a film's etch rate.", "cluster_smiles": "[GeH3][Ge:1]([GeH3])([GeH3])[OH:2]", "etchant_smiles": "[OH-:3]", "numbered_atoms": "1 is the centre, 2 leaves it, and 3 or an atom like it attacks. Protons on N, O, S and halogens are free to move, so the names are of the starting forms.", "total_charge": -1, "method": {"search": "A learned potential (OrbMol-v2), with a correction for the solvent that we fitted to DFT, searched at random for the complexes, intermediates and saddles, with protons passing directly or by way of the other molecules. It kept only paths on which the named etchant breaks the named bond, though a water may bind the centre too, and which leave the cluster's other bonds whole. So an attack by another of the molecules, on another bond or on a capping group may be faster. Most of that search ran on a quicker network that we taught to copy the potential, which then refined the lowest. All structures are closed shells, so no path by way of radicals, or of the solid's own electrons and holes, was searched.", "structures_and_vibrations": "B3LYP-D4 in PySCF, in a C-PCM continuum of water with SMD's radii (but at least 2 Å for metals), then converged the lowest candidates, followed each saddle downhill to both its ends by relaxations in short steps, and gave the vibrations, by differences of its forces. Its basis is def2-SVP on H to F, and def2-TZVP on heavier atoms without the main groups' f functions, with diffuse functions on N, chalcogens and halogens. Every structure, vibration and energy here is from DFT or beyond. ", "energies": "Final energies are single points by PySCF, in the def2-TZVPD basis with density fitting, in SMD's continuum of water at 25 °C, with SMD18's radii for Br and I and at least 2 Å for each metal. Elements past Kr have def2's scalar-relativistic core potentials, and there is no other relativity, no spin–orbit coupling and no counterpoise correction. The second continuum is C-PCM, with 1.2 times the van der Waals radii (1.32 Å for H, and at least 2.4 Å for metals) and no surface tensions. The values in a vacuum are on the same structures. There most ions with two or more negative charges don't bind their last electrons, which only the basis holds in.", "charges_and_bond_orders": "Charges, Wiberg's bond orders (both in intrinsic atomic orbitals) and frontier levels are ωB97M-V's in SMD. Atoms are numbered by their lines in that point's own structure, and angles are in degrees.", "free_energies": "A free energy adds to each method's energy the zero-point and thermal terms of a rigid rotor and harmonic oscillator, with Grimme's free-rotor entropy for soft modes, at 1 mol/L. Each state is the lowest arrangement that was found for it, with no symmetry number or entropy of conformers, so values are for one bond. Changes of conformer and of hydrogen bonds, the moves of protons away from an intermediate's centre or within the reactants' and products' complexes, and a metal's uptake of water are all taken to be fast.", "barriers_and_rates": "The barrier is the largest rise in free energy along the path, from the separate reactants, their complex, or any intermediate that is reached before that rise's top. B3LYP-D4, with estimated thermal terms, judges which minima off the path are so reached. But where such a minimum seemed deep enough to raise the barrier, and its way in lay within about 30 kJ/mol of that top, ωB97M-V at 25 °C settles it for all methods. Every method's barrier is along the path that is lowest by ωB97M-V, which needn't be its own lowest. Rates are Eyring's, with no tunnelling or recrossing. The continuum is that of pure water at 25 °C at every temperature, which is a rough stand-in for a hot or concentrated bath, and its own entropy is counted in the energy. Bringing molecules together costs a gas's entropy here, so a barrier from the separate reactants probably grows too fast with temperature, by roughly 15 kJ/mol in 100 K, and these rates give no reliable activation energy."}, "known_errors": "These calculations missed their check against measurements, in every method. On 31 measured rates of molecules in water, ωB97M-V's barriers are 13 kJ/mol (17%) off on average, which is over a hundredfold in rate. It orders 49 of 53 clearly different pairs of molecules' rates rightly, but its differences are about as far off as the measured ones are large. Against 19 etch rates of Si, Ge and their compounds, each taken as one site's barrier, it's 27 kJ/mol (30%) off, and orders only 16 of 21 clear pairs rightly, so it doesn't predict selectivities. Its 22 activation energies are 30 kJ/mol (51%) too low on average. No molecule tested an oxidation, fluoride's attack on Si, or any bond of Si or Ge but Si–O, and nothing tested HfO₂, ZrO₂, a low-k film or any III–V compound but AlN. Water's own path also runs in such a bath, so a barrier above water's doesn't mean that this etchant slows the step. In our own tests, three new searches in place of the one, with an earlier and less thorough way of following them up, moved 102 barriers by 4 kJ/mol (6%) on average, 13 of them by over 10, and by at most 26. Converging and vibrating the structures again in a triple-zeta basis on every atom moved 21 smaller cases' barriers by 1.2 kJ/mol (1.4%) on average, and by at most 4. The forces leave out the grid's response. Adding it, on a finer grid, moved 34 structures' free energies by 0.3 kJ/mol on average (0.4% of a typical barrier), and by at most 3.", "separate_reactants": {"about": "The zero of every level is the cluster alone at 1 mol/L, and the etchant together with its waters at 1 mol/L, each in the continuum.", "cluster": {"centre": "Ge2", "centre's_charge": 0.46, "centre's_neighbours": [{"atoms": "Ge2–O1", "group": "OH, which leaves", "length_ang": 1.853, "bond_order": 0.73, "charge": -0.89, "hydrogen_bonds_accepted": 0}, {"atoms": "Ge2–Ge3", "group": "GeH₃", "length_ang": 2.44, "bond_order": 0.97, "charge": 0.28, "angle_from_the_leaving_atom": 103}, {"atoms": "Ge2–Ge4", "group": "GeH₃", "length_ang": 2.448, "bond_order": 0.95, "charge": 0.26, "angle_from_the_leaving_atom": 108}, {"atoms": "Ge2–Ge5", "group": "GeH₃", "length_ang": 2.448, "bond_order": 0.95, "charge": 0.26, "angle_from_the_leaving_atom": 108}], "highest_filled_eV": -8.948, "lowest_empty_eV": 0.971}, "etchant_with_its_waters": {"molecules": "OH⁻ + 3 H₂O", "highest_filled_eV": -9.85}}, "mechanism": "associative: the centre takes a new group, and the bond breaks afterwards", "lowest_path_found": [{"point": "the reactants' complex", "molecules": "Ge₄H₉O⁻ + 4 H₂O", "free_energy_at_25_C_kJ_per_mol": {"ωB97M-V": 14.6, "PBE0-D3(BJ)": 9.0, "r²SCAN-D4": 5.3, "LC-ωPBE-D3(BJ)": 15.4, "ωB97M-V in C-PCM": 11.2}, "energy_without_thermal_terms_by_ωB97M-V_kJ_per_mol": -54.0, "centre": "Ge2", "centre's_charge": 0.48, "centre's_neighbours": [{"atoms": "Ge2–O5", "group": "O, which leaves", "length_ang": 1.788, "bond_order": 0.87, "charge": -0.95, "hydrogen_bonds_accepted": 3}, {"atoms": "Ge2–Ge1", "group": "GeH₃", "length_ang": 2.453, "bond_order": 0.94, "charge": 0.22, "angle_from_the_leaving_atom": 109}, {"atoms": "Ge2–Ge3", "group": "GeH₃", "length_ang": 2.452, "bond_order": 0.94, "charge": 0.23, "angle_from_the_leaving_atom": 109}, {"atoms": "Ge2–Ge4", "group": "GeH₃", "length_ang": 2.451, "bond_order": 0.94, "charge": 0.22, "angle_from_the_leaving_atom": 109}]}, {"point": "held point 1", "what": "No lower saddle was found for this part, in which Ge2–O7 forms. In its place this is the structure relaxed with Ge2–O7 held apart, from which DFT falls to the bonded side when it's let go.", "force_left_on_that_bond_eV_per_ang": 0.0, "free_energy_at_25_C_kJ_per_mol": {"ωB97M-V": 36.6, "PBE0-D3(BJ)": 40.2, "r²SCAN-D4": 36.2, "LC-ωPBE-D3(BJ)": 40.4, "ωB97M-V in C-PCM": 44.3}, "energy_without_thermal_terms_by_ωB97M-V_kJ_per_mol": -28.9, "centre": "Ge2", "centre's_charge": 0.45, "centre's_neighbours": [{"atoms": "Ge2–O5", "group": "OH, which leaves", "length_ang": 1.862, "bond_order": 0.71, "charge": -0.9, "hydrogen_bonds_accepted": 0}, {"atoms": "Ge2–Ge1", "group": "GeH₃", "length_ang": 2.45, "bond_order": 0.95, "charge": 0.26, "angle_from_the_leaving_atom": 105}, {"atoms": "Ge2–Ge3", "group": "GeH₃", "length_ang": 2.444, "bond_order": 0.97, "charge": 0.28, "angle_from_the_leaving_atom": 100}, {"atoms": "Ge2–Ge4", "group": "GeH₃", "length_ang": 2.451, "bond_order": 0.95, "charge": 0.26, "angle_from_the_leaving_atom": 105}, {"atoms": "Ge2–O7", "group": "OH", "length_ang": 3.46, "bond_order": 0, "charge": -1.0, "hydrogen_bonds_accepted": 2, "angle_from_the_leaving_atom": 177}], "other_imaginary_modes_counted_as_real_per_cm": ["13i"]}, {"point": "intermediate 1", "what": "an adduct", "molecules": "Ge₄H₁₁O₂⁻ + 3 H₂O", "free_energy_at_25_C_kJ_per_mol": {"ωB97M-V": 32.4, "PBE0-D3(BJ)": 39.5, "r²SCAN-D4": 33.9, "LC-ωPBE-D3(BJ)": 38.1, "ωB97M-V in C-PCM": 29.6}, "energy_without_thermal_terms_by_ωB97M-V_kJ_per_mol": -36.1, "centre": "Ge2", "centre's_charge": 0.46, "centre's_neighbours": [{"atoms": "Ge2–O5", "group": "OH, which leaves", "length_ang": 2.167, "bond_order": 0.35, "charge": -0.87, "hydrogen_bonds_accepted": 2}, {"atoms": "Ge2–Ge1", "group": "GeH₃", "length_ang": 2.438, "bond_order": 0.96, "charge": 0.26, "angle_from_the_leaving_atom": 86}, {"atoms": "Ge2–Ge3", "group": "GeH₃", "length_ang": 2.439, "bond_order": 0.96, "charge": 0.26, "angle_from_the_leaving_atom": 89}, {"atoms": "Ge2–Ge4", "group": "GeH₃", "length_ang": 2.441, "bond_order": 0.95, "charge": 0.25, "angle_from_the_leaving_atom": 89}, {"atoms": "Ge2–O6", "group": "OH", "length_ang": 2.041, "bond_order": 0.45, "charge": -0.92, "hydrogen_bonds_accepted": 1, "angle_from_the_leaving_atom": 176}]}, {"point": "saddle 1", "what": "Between the two ends of its descents, Ge2–O5 breaks and H24 moves from O8 to O5.", "unstable_mode_per_cm": "860i", "that_mode_mostly_changes": ["O8–H24", "O5–H24"], "free_energy_at_25_C_kJ_per_mol": {"ωB97M-V": 33.9, "PBE0-D3(BJ)": 37.5, "r²SCAN-D4": 29.8, "LC-ωPBE-D3(BJ)": 37.7, "ωB97M-V in C-PCM": 28.7}, "energy_without_thermal_terms_by_ωB97M-V_kJ_per_mol": -24.3, "centre": "Ge2", "centre's_charge": 0.46, "centre's_neighbours": [{"atoms": "Ge2–O5", "group": "OH₂, which leaves", "length_ang": 2.784, "bond_order": 0.09, "charge": -0.84, "hydrogen_bonds_accepted": 1}, {"atoms": "Ge2–Ge1", "group": "GeH₃", "length_ang": 2.445, "bond_order": 0.95, "charge": 0.25, "angle_from_the_leaving_atom": 80}, {"atoms": "Ge2–Ge3", "group": "GeH₃", "length_ang": 2.434, "bond_order": 0.97, "charge": 0.28, "angle_from_the_leaving_atom": 77}, {"atoms": "Ge2–Ge4", "group": "GeH₃", "length_ang": 2.441, "bond_order": 0.95, "charge": 0.26, "angle_from_the_leaving_atom": 75}, {"atoms": "Ge2–O6", "group": "OH", "length_ang": 1.884, "bond_order": 0.66, "charge": -0.92, "hydrogen_bonds_accepted": 0, "angle_from_the_leaving_atom": 176}], "other_changing_bonds": [{"atoms": "O5–H24", "length_ang": 1.195, "bond_order": 0.45}, {"atoms": "O8–H24", "length_ang": 1.233, "bond_order": 0.42}]}, {"point": "the products' complex", "molecules": "Ge₄H₉O⁻ + 4 H₂O", "free_energy_at_25_C_kJ_per_mol": {"ωB97M-V": 12.9, "PBE0-D3(BJ)": 7.4, "r²SCAN-D4": 3.6, "LC-ωPBE-D3(BJ)": 13.8, "ωB97M-V in C-PCM": 9.2}, "energy_without_thermal_terms_by_ωB97M-V_kJ_per_mol": -54.1, "centre": "Ge2", "centre's_charge": 0.48, "centre's_neighbours": [{"atoms": "Ge2–O5", "group": "OH₂, which leaves", "length_ang": 4.693, "bond_order": 0, "charge": -0.88, "hydrogen_bonds_accepted": 0}, {"atoms": "Ge2–Ge1", "group": "GeH₃", "length_ang": 2.452, "bond_order": 0.94, "charge": 0.23}, {"atoms": "Ge2–Ge3", "group": "GeH₃", "length_ang": 2.452, "bond_order": 0.94, "charge": 0.23}, {"atoms": "Ge2–Ge4", "group": "GeH₃", "length_ang": 2.453, "bond_order": 0.94, "charge": 0.22}, {"atoms": "Ge2–O6", "group": "O", "length_ang": 1.788, "bond_order": 0.87, "charge": -0.95, "hydrogen_bonds_accepted": 3}], "imaginary_modes_counted_as_real_per_cm": ["2i"]}], "barrier": {"at_25_C_kJ_per_mol": {"ωB97M-V": 36.6, "PBE0-D3(BJ)": 40.2, "LC-ωPBE-D3(BJ)": 40.4}, "range_over_the_methods_kJ_per_mol": 8.1, "that_range_as_percent_of_ωB97M-V's_barrier": 22, "by_ωB97M-V_it_runs": "from the separate reactants to held point 1", "its_parts_by_ωB97M-V_kJ_per_mol": {"energy_in_a_vacuum": -56.2, "the_continuum": 27.3, "zero_point_energy": 8.8, "thermal_enthalpy": -1.6, "minus_T_times_entropy": 58.2}, "the_same_rise_by_the_structures'_B3LYP-D4_kJ_per_mol": 46.5}, "rates": [{"celsius": 25, "barrier_by_ωB97M-V_kJ_per_mol": 36.6, "log10_of_the_rate_per_second_with_1_mol_per_L_of_etchant": {"ωB97M-V": 6.4, "PBE0-D3(BJ)": 5.7, "r²SCAN-D4": 6.5, "LC-ωPBE-D3(BJ)": 5.7, "ωB97M-V in C-PCM": 5.0}, "log10_of_the_dilute_rate_constant_from_the_separate_reactants_by_ωB97M-V_L_per_mol_s": 6.4}, {"celsius": 80, "barrier_by_ωB97M-V_kJ_per_mol": 47.2, "log10_of_the_rate_per_second_with_1_mol_per_L_of_etchant": {"ωB97M-V": 5.9, "PBE0-D3(BJ)": 5.4, "r²SCAN-D4": 5.9, "LC-ωPBE-D3(BJ)": 5.3, "ωB97M-V in C-PCM": 4.7}}], "starts_in_the_search": 10420, "doubts": ["Some of these results are doubtful; see the notes after them."], "series": ["Ge–OH, with H or GeH₃ on the centre, in which what changes is the number of GeH₃ groups on the centre", "Ge(GeH₃)₃–OH with each etchant"], "structures_ang": {"the separate cluster": ["O 1.808 0.984 -0.810", "Ge 0.306 0.133 -0.140", "Ge 0.783 -2.222 -0.567", "Ge 0.159 0.662 2.246", "Ge -1.631 0.958 -1.389", "H 1.740 1.945 -0.694", "H 2.061 -2.662 0.175", "H -0.398 -3.080 -0.070", "H 0.976 -2.472 -2.077", "H 1.419 0.174 2.992", "H 0.029 2.186 2.452", "H -1.077 -0.023 2.864", "H -1.779 2.484 -1.209", "H -2.918 0.277 -0.878", "H -1.479 0.656 -2.895"], "the reactants' complex": ["Ge -1.122 -2.260 0.264", "Ge 0.491 -0.590 -0.528", "Ge 0.122 -0.173 -2.916", "Ge 2.774 -1.398 -0.151", "O 0.250 0.933 0.378", "O -3.254 1.402 1.517", "O -1.704 2.319 -0.636", "O -0.859 0.538 2.698", "O 2.469 2.195 0.943", "H -2.577 -1.779 0.061", "H -0.940 -2.551 1.773", "H -0.962 -3.600 -0.491", "H 1.117 0.874 -3.467", "H 0.292 -1.464 -3.749", "H -1.306 0.366 -3.176", "H 2.952 -2.845 -0.665", "H 3.117 -1.391 1.357", "H 3.824 -0.518 -0.868", "H -2.822 1.752 0.705", "H -2.492 1.047 2.029", "H -1.912 1.899 -1.484", "H -0.917 1.784 -0.271", "H -0.832 -0.418 2.857", "H -0.392 0.665 1.801", "H 1.618 1.692 0.719", "H 3.064 1.520 1.301"], "held point 1": ["Ge -0.467 -2.836 -0.301", "Ge 1.017 -1.211 0.775", "Ge 2.097 0.386 -0.727", "Ge 0.110 -0.193 2.812", "O 2.499 -2.193 1.331", "O -1.045 2.741 0.587", "O -1.846 0.462 -0.212", "O -0.752 3.123 -2.199", "O -1.222 0.374 -2.682", "H 0.060 -4.258 -0.002", "H -1.909 -2.732 0.236", "H -0.498 -2.645 -1.831", "H 3.619 0.337 -0.469", "H 1.847 0.027 -2.206", "H 1.602 1.820 -0.473", "H 0.702 -0.925 4.038", "H -1.426 -0.299 2.882", "H 0.503 1.297 2.909", "H 2.228 -2.913 1.921", "H -1.359 1.784 0.351", "H -0.185 2.621 1.013", "H -2.052 -0.275 0.378", "H -0.806 3.088 -1.216", "H -0.888 2.185 -2.465", "H -0.363 -0.067 -2.765", "H -1.466 0.301 -1.685"], "intermediate 1": ["Ge -2.043 -0.505 -0.464", "Ge 0.360 -0.099 -0.407", "Ge 1.952 -1.932 -0.643", "Ge 1.189 2.133 0.132", "O 0.248 -0.545 1.711", "O 0.316 0.299 -2.408", "O -1.263 2.419 -2.735", "O -0.230 -3.113 2.169", "O -1.420 1.222 2.782", "H -2.523 -0.883 -1.883", "H -2.820 0.763 -0.038", "H -2.462 -1.639 0.497", "H 1.228 -3.300 -0.663", "H 2.768 -1.827 -1.954", "H 2.953 -1.967 0.536", "H 2.188 2.628 -0.942", "H 1.902 2.193 1.503", "H 0.028 3.156 0.169", "H 1.114 -0.363 2.105", "H 1.208 0.525 -2.714", "H -1.199 2.892 -1.892", "H -0.653 1.630 -2.621", "H 0.009 -3.563 1.346", "H -0.047 -2.141 1.983", "H -0.790 0.552 2.376", "H -2.012 1.464 2.055"], "saddle 1": ["Ge -1.972 0.267 0.704", "Ge -0.586 1.399 -0.962", "Ge 1.325 2.620 -0.077", "Ge -0.172 0.092 -2.980", "O 1.146 -0.627 -0.161", "O -1.653 2.846 -1.526", "O -0.156 -2.720 2.670", "O 1.485 -0.704 2.240", "O 0.320 -3.198 -0.125", "H -1.443 0.492 2.136", "H -3.409 0.836 0.640", "H -2.052 -1.252 0.452", "H 2.630 2.188 -0.777", "H 1.146 4.141 -0.294", "H 1.482 2.370 1.437", "H 1.335 0.045 -3.316", "H -0.673 -1.359 -2.822", "H -0.905 0.716 -4.193", "H 1.996 -0.450 -0.588", "H -2.493 2.530 -1.893", "H -1.054 -2.357 2.674", "H 0.445 -1.913 2.559", "H 1.172 0.136 2.604", "H 1.339 -0.624 1.018", "H 0.097 -3.208 0.830", "H 0.649 -2.266 -0.250"], "the products' complex": ["Ge -2.007 -1.633 1.384", "Ge -0.049 -0.926 0.089", "Ge 0.502 -2.613 -1.603", "Ge 1.861 -0.608 1.595", "O 0.565 3.559 1.329", "O -0.417 0.623 -0.726", "O 1.665 2.179 -0.856", "O -1.109 0.364 -3.232", "O -1.820 2.164 0.833", "H -1.746 -2.960 2.133", "H -2.391 -0.569 2.440", "H -3.239 -1.843 0.474", "H -0.741 -3.045 -2.414", "H 1.100 -3.884 -0.957", "H 1.542 -2.064 -2.608", "H 2.218 -1.917 2.337", "H 1.564 0.469 2.663", "H 3.122 -0.154 0.820", "H 1.062 3.134 0.593", "H -0.317 3.126 1.269", "H 0.872 1.539 -0.830", "H 2.429 1.635 -0.611", "H -0.836 0.451 -2.259", "H -0.404 -0.161 -3.637", "H -2.123 1.596 1.558", "H -1.303 1.538 0.217"]}, "notes_on_the_results": {"doubts": ["The highest point of the climb is held point 1, and no saddle, so the barrier is only a rough one."]}, "run_times": ["search by a learned potential (OrbMol-v2) plus a model of solvation (26 atoms): 866 s on 32 vCPUs (AMD EPYC).", "convergence of saddles, with the descents to their ends, by B3LYP-D4 in C-PCM water, in PySCF, 2 runs (26 atoms): 514 to 620 s each on 16 vCPUs (AMD EPYC, Intel Xeon).", "relaxation of the lowest candidates by B3LYP-D4 in C-PCM water, in PySCF, 3 runs (26 atoms): 642 to 778 s each on 16 vCPUs (AMD EPYC, Intel Xeon).", "vibrations by B3LYP-D4 in C-PCM water, in PySCF, 5 runs (26 atoms): 597 to 827 s each on 32 vCPUs (AMD EPYC, Intel Xeon).", "search by a learned potential (OrbMol-v2) plus a model of solvation, 2 runs (11 to 15 atoms): 31 to 298 s each on 16 vCPUs (AMD EPYC).", "relaxation of the lowest candidates by B3LYP-D4 in C-PCM water, in PySCF (15 atoms): 80 s on 8 vCPUs (AMD EPYC).", "vibrations by B3LYP-D4 in C-PCM water, in PySCF (15 atoms): 257 s on 16 vCPUs (AMD EPYC).", "relaxation of the lowest candidates by B3LYP-D4 in C-PCM water, in PySCF, 2 runs (3 to 11 atoms): 17 to 108 s each on 4 vCPUs (AMD EPYC).", "vibrations by B3LYP-D4 in C-PCM water, in PySCF, 2 runs (3 to 11 atoms): 7 to 101 s each on 4 vCPUs (AMD EPYC).", "search by a learned potential (OrbMol-v2) plus a model of solvation (3 atoms): 10 s on 4 vCPUs (AMD EPYC).", "def2-TZVPD single points in PySCF, in four functionals in SMD water, and in ωB97M-V also in C-PCM and a vacuum, 5 runs (26 atoms): 501 to 772 s each on 8 vCPUs (AMD EPYC, Intel Xeon).", "def2-TZVPD single points in PySCF, in four functionals in SMD water, and in ωB97M-V also in C-PCM and a vacuum, 3 runs (3 to 15 atoms): 18 to 275 s each on 4 vCPUs (AMD EPYC)."]}